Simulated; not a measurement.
{"series": "The 180° wall on (21-30), an IDB* with a kink every 2½ cells, whose step moves those kinks, in AlN, with a proton bound to N, with a charge of +1, at (0.667, 0.333, 0) of the non-polar parent's cell", "what_changes": "the cell's width", "about": "These values are gathered from the members' own records, and the series may have further members that aren't given here. A pair of members is compared in the methods that have both. The methods disagree on it if two put it in opposite orders, each by more than any stated margin, and it's otherwise too close to tell if one is within that margin. Signs are counted likewise. A percentage is null where the mean size is within the margin. Agreement between methods doesn't show that they're right.", "quantities": [{"quantity": "the defect's binding energy to the wall, in eV", "methods_and_checks": ["Plane-wave PAW DFT at 0 K in the DFT code. The structures are r²SCAN+rVV10's, and the other methods are single points on those, scaled to their own lattices. No measured binding energy was found. In cells of 1.5 to 2.25 times the area, those of 54 cases in wurtzites changed on average by 7% of their mean size (one more took another form), three in PbTiO₃ by 27% and nine in HfO₂ by 23%."], "members": [{"member": "one defect to 82 Å²", "note": "Deep in A the defect shifted 1 of the rows beside it by over a third of a reversal. Deep in B the defect shifted 1 of the rows beside it by over a third of a reversal. ", "r²SCAN+rVV10": 0.55, "r²SCAN": 0.523, "PBEsol": 0.548, "LDA": 0.572, "HSE06": 0.537}, {"member": "one defect to 123 Å²", "r²SCAN+rVV10": 0.553, "r²SCAN": 0.525, "PBEsol": 0.551, "LDA": 0.575, "HSE06": 0.541}], "agreement": {"margin": 0.02, "all methods": {"on_each_member's_sign": {"agree": 2, "disagree": 0}, "on_each_pair's_order": {"agree": 0, "disagree": 0, "too_close_to_tell": 1}}, "r²SCAN against r²SCAN+rVV10": {"on_each_member's_sign": {"agree": 2, "disagree": 0}, "on_each_pair's_order": {"agree": 0, "disagree": 0, "too_close_to_tell": 1}, "mean_difference": -0.0275, "mean_absolute_difference_as_percent_of_the_mean_size": 5.0, "mean_absolute_difference_in_changes_between_members_as_percent_of_their_mean_size": null}, "PBEsol against r²SCAN+rVV10": {"on_each_member's_sign": {"agree": 2, "disagree": 0}, "on_each_pair's_order": {"agree": 0, "disagree": 0, "too_close_to_tell": 1}, "mean_difference": -0.002, "mean_absolute_difference_as_percent_of_the_mean_size": 0.4, "mean_absolute_difference_in_changes_between_members_as_percent_of_their_mean_size": null}, "LDA against r²SCAN+rVV10": {"on_each_member's_sign": {"agree": 2, "disagree": 0}, "on_each_pair's_order": {"agree": 0, "disagree": 0, "too_close_to_tell": 1}, "mean_difference": 0.022, "mean_absolute_difference_as_percent_of_the_mean_size": 4.0, "mean_absolute_difference_in_changes_between_members_as_percent_of_their_mean_size": null}, "HSE06 against r²SCAN+rVV10": {"on_each_member's_sign": {"agree": 2, "disagree": 0}, "on_each_pair's_order": {"agree": 0, "disagree": 0, "too_close_to_tell": 1}, "mean_difference": -0.0125, "mean_absolute_difference_as_percent_of_the_mean_size": 2.3, "mean_absolute_difference_in_changes_between_members_as_percent_of_their_mean_size": null}}}, {"quantity": "the barrier of the step through the defect, as the mean of its two directions, less the clean wall's, in eV", "methods_and_checks": ["Plane-wave PAW DFT at 0 K in the DFT code. The structures are r²SCAN+rVV10's, and the other methods are single points on those, scaled to their own lattices. These barriers are for a periodic cell, and none has been checked against a measurement. In AlN eight defects' effects on one changed by 100% of their mean size, on average, in a cell of twice the area."], "members": [{"member": "one defect to 82 Å²", "note": "Deep in A the defect shifted 1 of the rows beside it by over a third of a reversal. Deep in B the defect shifted 1 of the rows beside it by over a third of a reversal. ", "r²SCAN+rVV10": -0.249, "r²SCAN": -0.249, "PBEsol": -0.197, "LDA": -0.239, "HSE06": -0.218}, {"member": "one defect to 123 Å²", "note": "Band 2 has more humps than its images resolve, so a lower form or path may have been missed. Band 3 has more humps than its images resolve, so a lower form or path may have been missed.", "r²SCAN+rVV10": -0.532, "r²SCAN": -0.526, "PBEsol": -0.499, "LDA": -0.522, "HSE06": -0.519}], "agreement": {"margin": 0.02, "all methods": {"on_each_member's_sign": {"agree": 2, "disagree": 0}, "on_each_pair's_order": {"agree": 1, "disagree": 0}}, "r²SCAN against r²SCAN+rVV10": {"on_each_member's_sign": {"agree": 2, "disagree": 0}, "on_each_pair's_order": {"agree": 1, "disagree": 0}, "mean_difference": 0.003, "mean_absolute_difference_as_percent_of_the_mean_size": 0.8, "mean_absolute_difference_in_changes_between_members_as_percent_of_their_mean_size": 2.1}, "PBEsol against r²SCAN+rVV10": {"on_each_member's_sign": {"agree": 2, "disagree": 0}, "on_each_pair's_order": {"agree": 1, "disagree": 0}, "mean_difference": 0.0425, "mean_absolute_difference_as_percent_of_the_mean_size": 10.9, "mean_absolute_difference_in_changes_between_members_as_percent_of_their_mean_size": 6.7}, "LDA against r²SCAN+rVV10": {"on_each_member's_sign": {"agree": 2, "disagree": 0}, "on_each_pair's_order": {"agree": 1, "disagree": 0}, "mean_difference": 0.01, "mean_absolute_difference_as_percent_of_the_mean_size": 2.6, "mean_absolute_difference_in_changes_between_members_as_percent_of_their_mean_size": 0.0}, "HSE06 against r²SCAN+rVV10": {"on_each_member's_sign": {"agree": 2, "disagree": 0}, "on_each_pair's_order": {"agree": 1, "disagree": 0}, "mean_difference": 0.022, "mean_absolute_difference_as_percent_of_the_mean_size": 5.6, "mean_absolute_difference_in_changes_between_members_as_percent_of_their_mean_size": 6.4}}}, {"quantity": "the highest climb to pass the defect, in the harder direction, less the clean wall's barrier, in eV", "methods_and_checks": ["Plane-wave PAW DFT at 0 K in the DFT code. The structures are r²SCAN+rVV10's, and the other methods are single points on those, scaled to their own lattices. These barriers are for a periodic cell, and none has been checked against a measurement. In AlN eight defects' effects on one changed by 100% of their mean size, on average, in a cell of twice the area."], "members": [{"member": "one defect to 82 Å²", "note": "Deep in A the defect shifted 1 of the rows beside it by over a third of a reversal. Deep in B the defect shifted 1 of the rows beside it by over a third of a reversal. ", "r²SCAN+rVV10": 0.677, "r²SCAN": 0.65, "PBEsol": 0.66, "LDA": 0.688, "HSE06": 0.661}, {"member": "one defect to 123 Å²", "note": "Band 2 has more humps than its images resolve, so a lower form or path may have been missed. Band 3 has more humps than its images resolve, so a lower form or path may have been missed.", "r²SCAN+rVV10": 0.62, "r²SCAN": 0.592, "PBEsol": 0.61, "LDA": 0.633, "HSE06": 0.603}], "agreement": {"margin": 0.02, "all methods": {"on_each_member's_sign": {"agree": 2, "disagree": 0}, "on_each_pair's_order": {"agree": 1, "disagree": 0}}, "r²SCAN against r²SCAN+rVV10": {"on_each_member's_sign": {"agree": 2, "disagree": 0}, "on_each_pair's_order": {"agree": 1, "disagree": 0}, "mean_difference": -0.0275, "mean_absolute_difference_as_percent_of_the_mean_size": 4.2, "mean_absolute_difference_in_changes_between_members_as_percent_of_their_mean_size": 1.8}, "PBEsol against r²SCAN+rVV10": {"on_each_member's_sign": {"agree": 2, "disagree": 0}, "on_each_pair's_order": {"agree": 1, "disagree": 0}, "mean_difference": -0.0135, "mean_absolute_difference_as_percent_of_the_mean_size": 2.1, "mean_absolute_difference_in_changes_between_members_as_percent_of_their_mean_size": 12.3}, "LDA against r²SCAN+rVV10": {"on_each_member's_sign": {"agree": 2, "disagree": 0}, "on_each_pair's_order": {"agree": 1, "disagree": 0}, "mean_difference": 0.012, "mean_absolute_difference_as_percent_of_the_mean_size": 1.9, "mean_absolute_difference_in_changes_between_members_as_percent_of_their_mean_size": 3.5}, "HSE06 against r²SCAN+rVV10": {"on_each_member's_sign": {"agree": 2, "disagree": 0}, "on_each_pair's_order": {"agree": 1, "disagree": 0}, "mean_difference": -0.0165, "mean_absolute_difference_as_percent_of_the_mean_size": 2.5, "mean_absolute_difference_in_changes_between_members_as_percent_of_their_mean_size": 1.8}}}]}